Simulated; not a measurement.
{"series": "Wet etching by OH⁻, with 4 further water molecules: Si–NHSiH₃, with NH₂ or F on the centre", "what_changes": "the number of F groups on the centre", "about": "These values are gathered from the members' own records, and the series may have further members that aren't given here. A pair of members is compared in the methods that have both. The methods disagree on it if two put it in opposite orders, each by more than any stated margin, and it's otherwise too close to tell if one is within that margin. Signs are counted likewise. A percentage is null where the mean size is within the margin. Agreement between methods doesn't show that they're right.", "quantities": [{"quantity": "the free-energy barrier at 25 °C, in kJ/mol, as the largest rise from the separate reactants, their complex or an intermediate", "methods_and_checks": ["Each cluster is a free molecule, whose name gives the bond that breaks after a dash, or as atoms 1 and 2 of its SMILES, and one step's rate isn't a film's etch rate. The functionals' values are def2-TZVPD single points by PySCF 2.15.1, in SMD water unless another continuum is named, on B3LYP-D4's structures, which a learned potential proposed, and with B3LYP-D4's vibrations. Any CCSD(T) is Psi4 1.11's DLPNO, with MP2's correction to the basis limit and ωB97M-V's solvation. The separate reactants are the cluster alone, and the etchant with its waters, each at 1 mol/L but for water, which is pure. Every method's barrier is along the path whose top is the lowest found by ωB97M-V, though it may start from a minimum beside that path, and every method's highest free energy is on that same path, which needn't be the lowest by the other methods. These calculations missed their check against measurements. ωB97M-V's barriers are 13 kJ/mol (17%) off on average for molecules in water, and order 49 of 53 clearly different pairs rightly, but its differences are about as far off as the measured ones are large. Against films' etch rates it's 27 kJ/mol (30%) off for Si, Ge and their compounds, and 44 (54%) too low for metals' oxides. It orders only 24 of 35 clear pairs of films rightly, and wrongly makes nitride faster than silica in dilute HF, and Ge slower than Si in H₂O₂.", "Water's own path also runs in such a bath, so a barrier above water's doesn't mean that this etchant slows the step."], "members": [{"member": "Si(NH₂)₂F–NHSiH₃", "note": "Associative.", "ωB97M-V": 58.9, "PBE0-D3(BJ)": 56.0, "r²SCAN-D4": 52.5, "LC-ωPBE-D3(BJ)": 64.1, "ωB97M-V in C-PCM": 59.5}, {"member": "SiF₃–NHSiH₃", "note": "Associative. Its record lists a doubt.", "ωB97M-V": 59.9, "PBE0-D3(BJ)": 50.1, "r²SCAN-D4": 45.5, "LC-ωPBE-D3(BJ)": 54.5, "CCSD(T)": 59.3, "ωB97M-V in C-PCM": 58.3}], "agreement": {"margin": 4.0, "all methods": {"on_each_member's_sign": {"agree": 2, "disagree": 0}, "on_each_pair's_order": {"agree": 0, "disagree": 0, "too_close_to_tell": 1}}, "PBE0-D3(BJ) against ωB97M-V": {"on_each_member's_sign": {"agree": 2, "disagree": 0}, "on_each_pair's_order": {"agree": 0, "disagree": 0, "too_close_to_tell": 1}, "mean_difference": -6.35, "mean_absolute_difference_as_percent_of_the_mean_size": 10.7, "mean_absolute_difference_in_changes_between_members_as_percent_of_their_mean_size": null}, "r²SCAN-D4 against ωB97M-V": {"on_each_member's_sign": {"agree": 2, "disagree": 0}, "on_each_pair's_order": {"agree": 0, "disagree": 0, "too_close_to_tell": 1}, "mean_difference": -10.4, "mean_absolute_difference_as_percent_of_the_mean_size": 17.5, "mean_absolute_difference_in_changes_between_members_as_percent_of_their_mean_size": null}, "LC-ωPBE-D3(BJ) against ωB97M-V": {"on_each_member's_sign": {"agree": 2, "disagree": 0}, "on_each_pair's_order": {"agree": 0, "disagree": 0, "too_close_to_tell": 1}, "mean_difference": -0.1, "mean_absolute_difference_as_percent_of_the_mean_size": 8.9, "mean_absolute_difference_in_changes_between_members_as_percent_of_their_mean_size": null}, "ωB97M-V in C-PCM against ωB97M-V": {"on_each_member's_sign": {"agree": 2, "disagree": 0}, "on_each_pair's_order": {"agree": 0, "disagree": 0, "too_close_to_tell": 1}, "mean_difference": -0.5, "mean_absolute_difference_as_percent_of_the_mean_size": 1.9, "mean_absolute_difference_in_changes_between_members_as_percent_of_their_mean_size": null}}}, {"quantity": "the path's highest free energy above the separate reactants at 25 °C, in kJ/mol", "methods_and_checks": ["Each cluster is a free molecule, whose name gives the bond that breaks after a dash, or as atoms 1 and 2 of its SMILES, and one step's rate isn't a film's etch rate. The functionals' values are def2-TZVPD single points by PySCF 2.15.1, in SMD water unless another continuum is named, on B3LYP-D4's structures, which a learned potential proposed, and with B3LYP-D4's vibrations. Any CCSD(T) is Psi4 1.11's DLPNO, with MP2's correction to the basis limit and ωB97M-V's solvation. The separate reactants are the cluster alone, and the etchant with its waters, each at 1 mol/L but for water, which is pure. Every method's barrier is along the path whose top is the lowest found by ωB97M-V, though it may start from a minimum beside that path, and every method's highest free energy is on that same path, which needn't be the lowest by the other methods. These calculations missed their check against measurements. ωB97M-V's barriers are 13 kJ/mol (17%) off on average for molecules in water, and order 49 of 53 clearly different pairs rightly, but its differences are about as far off as the measured ones are large. Against films' etch rates it's 27 kJ/mol (30%) off for Si, Ge and their compounds, and 44 (54%) too low for metals' oxides. It orders only 24 of 35 clear pairs of films rightly, and wrongly makes nitride faster than silica in dilute HF, and Ge slower than Si in H₂O₂.", "Water's own path also runs in such a bath, so a barrier above water's doesn't mean that this etchant slows the step."], "members": [{"member": "Si(NH₂)₂F–NHSiH₃", "ωB97M-V": 58.9, "PBE0-D3(BJ)": 56.0, "r²SCAN-D4": 52.5, "LC-ωPBE-D3(BJ)": 64.1, "ωB97M-V in C-PCM": 59.5}, {"member": "SiF₃–NHSiH₃", "ωB97M-V": 30.9, "PBE0-D3(BJ)": 29.7, "r²SCAN-D4": 25.6, "LC-ωPBE-D3(BJ)": 35.4, "CCSD(T)": 35.2, "ωB97M-V in C-PCM": 23.2}], "agreement": {"margin": 4.0, "all methods": {"on_each_member's_sign": {"agree": 2, "disagree": 0}, "on_each_pair's_order": {"agree": 1, "disagree": 0}}, "PBE0-D3(BJ) against ωB97M-V": {"on_each_member's_sign": {"agree": 2, "disagree": 0}, "on_each_pair's_order": {"agree": 1, "disagree": 0}, "mean_difference": -2.05, "mean_absolute_difference_as_percent_of_the_mean_size": 4.6, "mean_absolute_difference_in_changes_between_members_as_percent_of_their_mean_size": 6.1}, "r²SCAN-D4 against ωB97M-V": {"on_each_member's_sign": {"agree": 2, "disagree": 0}, "on_each_pair's_order": {"agree": 1, "disagree": 0}, "mean_difference": -5.85, "mean_absolute_difference_as_percent_of_the_mean_size": 13.0, "mean_absolute_difference_in_changes_between_members_as_percent_of_their_mean_size": 3.9}, "LC-ωPBE-D3(BJ) against ωB97M-V": {"on_each_member's_sign": {"agree": 2, "disagree": 0}, "on_each_pair's_order": {"agree": 1, "disagree": 0}, "mean_difference": 4.85, "mean_absolute_difference_as_percent_of_the_mean_size": 10.8, "mean_absolute_difference_in_changes_between_members_as_percent_of_their_mean_size": 2.5}, "ωB97M-V in C-PCM against ωB97M-V": {"on_each_member's_sign": {"agree": 2, "disagree": 0}, "on_each_pair's_order": {"agree": 1, "disagree": 0}, "mean_difference": -3.55, "mean_absolute_difference_as_percent_of_the_mean_size": 9.2, "mean_absolute_difference_in_changes_between_members_as_percent_of_their_mean_size": 29.6}}}]}